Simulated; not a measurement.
{"film": "amorphous In–Ga–Zn oxide (In:Ga:Zn = 1:4:1)", "defect": "one added O", "series": "Added O atoms in amorphous In–Ga–Zn oxide (In:Ga:Zn = 1:4:1), from site to site", "method": "Plane-wave PAW DFT in our DFT code, at the one k-point (¼, ¼, ¼) and at the film's own fixed lattice. r²SCAN found the structures, with the middle of a smooth cutoff at 330 eV in the searches and then at 540 eV. HSE06, DD-PBE0 and HISS are single points at those structures, at 510 eV. DD-PBE0 has 1/ε∞ = 0.294 of exact exchange, by the film's calculated ε∞, and HISS is a double range-separated hybrid. An even number of electrons was relaxed without spin, and then tested for a lower magnetic state in r²SCAN, but in the hybrids only at a peroxide's saddles with a narrow gap. \"HSE06, relaxed\" is no single point, but has each structure converged again in HSE06. At each charge DFT relaxed starting structures about the site. Where a first round of those gave a form of the wanted sort, with an even number of electrons, a learned potential proposed more. The lowest form of that sort was taken, which needn't be the lowest in the cell. Where hops were searched, it then settled, step by step, into any lower minimum that it reaches with its charge kept, either over less than 0.2 eV or, if that minimum is no hop away, by a way no higher than its lowest hop. The film wasn't annealed about it. At −2 the added O is an oxide ion like the rest, and is taken to be the one that is left over when all O are matched to the perfect film's sites by the least movement. At 0 two O are bonded, as a peroxide. The first starts lay within about 3.5 Å of the chosen O, and were followed wherever they relaxed to. The charge −1, which has one hole within 4.2 Å of the added O, was searched from their forms. A single hole counts as trapped if two atoms have at least 0.45 of its spin in r²SCAN, by Hirshfeld's moments. r²SCAN tends to spread a hole, and to distort the film too little about it. It may find none where a hybrid would, and the hybrids' single points may bind one too weakly. That, or a missed form, would make the correlation energy U too low. So a hole was also relaxed in HSE06 directly, with the metals pushed back from one O near the defect, and the spin set there. It began from r²SCAN's lowest minimum, or from the form with no hole, and r²SCAN's starts may include its result. In \"HSE06, relaxed\", levels and comparisons between sites take the lower of the two forms, unless that hole went over 4.2 Å away. Where it's over 0.1 eV the lower, those comparisons leave out the other methods' values that involve this charge, as a film's means always do. They leave out those values in every method where HSE06's hole didn't stay at the defect, and r²SCAN's lies over 0.2 eV above one that spread or went elsewhere. A hop moves the defect by over 1.5 Å, or changes which anions are bonded to each other. It keeps its charge all the way, and in r²SCAN has a barrier back of at least 0.15 eV. Ways on which the charge leaves for a band weren't aimed at, and don't count. An oxide ion often moves by pushing on the next, so any O within 3 Å of it may make that move. But where the spare's own place moves no more than 1.5 Å, it's called a rearrangement, and isn't ranked among the ion's hops. A peroxide's paths were searched without spin, so a lower one on which its two holes part would be missed. A hop's barrier is r²SCAN's highest saddle over the start, with no zero-point energy or correction for images. Where it has several, those within 0.1 eV of that one were tested too, and some lower ones, as where its prefactor is large. So was every saddle at which a peroxide's bond is over 1.6 Å long, or shared with a third O, as the hybrids raise those. Its rate adds the waiting time over any of them that lengthens the wait by a quarter or more in some method. An untested one may still be the slowest. A rate is along that one way, and counts no time in any minimum but the start. A hop's end may fall further. A single hop may be undone, so these aren't the activation energies of diffusion. Climbing-image nudged elastic bands (NEBs) ran towards the likeliest neighbouring minima. A saddle was sought at each hump, and any that converged was relaxed down both sides, until saddles, or NEBs with no hump, joined the two ends, or a few rounds had run. The lowest hops found are given, with each sort of end in turn. Rates are from harmonic transition-state theory with quantum modes and no thermal expansion, times Skodje and Truhlar's tunnelling factor for a parabolic barrier. A prefactor is one saddle's rate divided by exp(−barrier/kT), so it includes the zero-point energy, which the barrier leaves out. Every method's rate has r²SCAN's prefactor, in which any other mode within 15 cm⁻¹ of zero counts as 15. The modes are the whole cell's, at the lower cutoff. Structures and charges are r²SCAN's. A way that was still unjoined after a few rounds of NEBs was dropped, unless those put it under every joined hop, in which case more were run. In, Ga and Zn count as bonded to O, F or N within 2.65, 2.35 and 2.5 Å, and to Cl within 0.35 more. Two anions are bonded within 2.1 Å, or 2.3 with Cl. A metal's count of O leaves out an added O₂. Its bond to O is broken or made if it passes that length by 0.15 Å on both sides.", "film's_making": "The film is modelled by 8 cubic, periodic and stoichiometric cells of 174 atoms, with no surface and no hydrogen of their own. A learned potential cooled each from a melt, at 10 K/ps from 1,900 to 700 K, at no pressure. r²SCAN relaxed the cells to zero pressure, though a cube keeps a shear stress of about 1 GPa, and aged them: it put a vacancy (neutral, and +2) or a proton at each O, or a hydride beside each metal atom, relaxed, undid that and relaxed again, and kept any form that was over 0.04 eV lower with no O–O or metal–metal bond. A wider search can still find lower ones. A sputtered or ALD film isn't made so, and its structure may differ.", "known_errors": "At 14 sites of seven such defects in two compositions, r²SCAN's search was repeated with about twice the starts and paths. Two, of F and Cl in an O's place, found lower starts and hadn't ended. Of the others' 14 lowest barriers, eight stayed within 0.05 eV, and six fell, by 3 to 23%, so a lower hop is often missed. Converged again in cells four times as large, in r²SCAN at the lower cutoff, 13 barriers moved by 0.06 eV (root mean square; 4% of their mean), and one of them by about 20%. Another, which moves 26 atoms, didn't converge there. At the same structures, 94 r²SCAN barriers, none of them O₂'s, differed in VASP by 0.05 eV (root mean square; 4% of their mean), and the oxide ion's by 9%. Against the RPA at the same structures, 131 barriers of F, Cl, N₂ and the oxide ion differed by 8% in r²SCAN, 4% in HSE06, 5% in DD-PBE0 and 14% in HISS (root mean squares, over their mean of 1.3 eV). But 31 of a peroxide were on average 5% under the RPA's in r²SCAN, and 28% over it in HSE06, 33% in DD-PBE0 and 55% in HISS. These defects' prefactors weren't tested, and nor was the harmonic approximation.", "lab_check": "We know of no measured barrier or rate that is surely this defect's, so these values are unchecked.", "cell": {"atoms": "In12 Ga48 Zn12 O102", "side_Å": 12.89, "film's_density_g/cm³": 5.53}, "site": "cell 7, site 161, an O that was chosen at random, apart from its cell's others", "charges": [{"charge": "−2", "start": {"it_is": "an oxide ion", "its_anions": [{"atom": "O", "its_metals_(and_how_many_O_each_has)": "Zn at 1.93 Å (4 O), Ga at 1.96 Å (6 O), Ga at 2.04 Å (5 O), Ga at 2.09 Å (5 O)", "Bader_charge_e": -1.32}]}, "other_charges'_lowest_forms,_with_electrons_at_the_conduction_edge": {"0": {"away_Å": 5.5, "over_this_start,_with_that_move_but_no_barrier_eV": {"r²SCAN": 3.32, "HSE06": 3.86, "DD-PBE0": 4.93, "HISS": 5.08, "HSE06, relaxed": 3.92}}, "−1": {"away_Å": 0.1, "over_this_start,_with_that_move_but_no_barrier_eV": {"r²SCAN": 1.68, "HSE06": 2.08, "DD-PBE0": 2.57, "HISS": 2.56, "HSE06, relaxed": 2.1}}}, "search": "47 relaxations at neighbouring places, 44 NEBs and 40 saddles, some of which may be the same", "hops": [{"hop": "the spare oxide ion moves on", "the_spare's_place_moves,_whichever_O_takes_it,_by_Å": 3.5, "saddles_on_the_way": 1, "film's_change": {"furthest_move": "O by 2.17 Å", "move_over_0.5_Å": "5 O and 1 Ga", "bonds_broken": "2 Ga–O and 1 Zn–O", "bonds_made": "1 In–O, 1 Ga–O and 1 Zn–O"}, "saddle": {"its_unstable_mode_moves_most": "O", "moving_O's_metals": "Ga at 1.80 Å (4 O), Ga at 1.81 Å (5 O)", "atoms_within_3.5_Å_of_the_moving_O_xyz": "O 0.00 0.00 0.00; Ga -0.76 -1.58 0.44; Ga 1.77 0.38 -0.04; O 1.33 2.09 0.70; O 2.03 -1.01 -1.50; Ga -0.41 2.63 0.69; O -0.92 -1.50 2.30; O -2.13 1.06 -1.67; O -2.63 -1.36 0.28; O -1.56 1.83 1.81; O -0.43 -2.89 -0.82; In -0.55 0.41 3.07; O 3.01 -0.39 1.16; Ga -2.95 -0.50 -1.31; Ga 0.89 -0.65 -3.08; O 2.99 1.35 -1.13; O 1.95 -2.84 0.47; Ga 1.32 -2.88 -1.43", "imaginary_wavenumber_cm⁻¹": 74}, "end": {"it_is": "an oxide ion", "its_anions": [{"atom": "O", "its_metals_(and_how_many_O_each_has)": "Ga at 1.84 Å (4 O), Ga at 1.88 Å (5 O), In at 2.12 Å (7 O)", "Bader_charge_e": -1.3}]}, "end_over_the_start_eV": {"r²SCAN": 0.84, "HSE06": 0.88, "DD-PBE0": 0.91, "HISS": 0.96, "HSE06, relaxed": 0.87}, "barrier_eV": {"r²SCAN": 1.26, "HSE06": 1.29, "DD-PBE0": 1.31, "HISS": 1.37, "HSE06, relaxed": 1.28}, "barrier's_range_across_methods": {"eV": 0.1, "percent_of_their_mean": 8}, "zero-point_change_eV": -0.02, "rates": {"100 °C": {"prefactor_THz": 13.0, "log10_of_the_rate_per_second": {"r²SCAN": -4.0, "HSE06": -4.3, "DD-PBE0": -4.6, "HISS": -5.3, "HSE06, relaxed": -4.2}, "range_in_decades": 1.4}, "250 °C": {"prefactor_THz": 13.0, "log10_of_the_rate_per_second": {"r²SCAN": 0.9, "HSE06": 0.7, "DD-PBE0": 0.5, "HISS": -0.1, "HSE06, relaxed": 0.8}, "range_in_decades": 1.0}, "400 °C": {"prefactor_THz": 13.0, "log10_of_the_rate_per_second": {"r²SCAN": 3.6, "HSE06": 3.5, "DD-PBE0": 3.3, "HISS": 2.9, "HSE06, relaxed": 3.5}, "range_in_decades": 0.8}}}, {"hop": "the spare oxide ion moves on", "the_spare's_place_moves,_whichever_O_takes_it,_by_Å": 6.48, "saddles_on_the_way": 4, "film's_change": {"furthest_move": "O by 2.38 Å", "move_over_0.5_Å": "5 O, 4 Ga and 2 Zn", "bonds_broken": "1 In–O, 9 Ga–O and 2 Zn–O", "bonds_made": "1 In–O, 6 Ga–O and 2 Zn–O"}, "saddle": {"its_unstable_mode_moves_most": "O", "moving_O's_metals": "Ga at 1.75 Å (5 O), Ga at 1.77 Å (5 O)", "atoms_within_3.5_Å_of_the_moving_O_xyz": "O 0.00 0.00 0.00; Ga 0.60 -1.64 0.17; Ga -1.38 1.10 -0.05; O 2.33 -0.72 -0.85; O -0.05 2.16 1.47; O -1.17 -2.48 0.23; O -0.77 2.44 -1.15; O -2.73 0.03 -1.06; Zn 1.57 -0.37 -2.64; O 1.60 -2.23 1.59; Ga 0.23 1.05 3.04; O -2.72 1.64 1.05; In 0.93 3.29 -0.06; O 1.13 -3.09 -1.03", "imaginary_wavenumber_cm⁻¹": 128}, "end": {"it_is": "an oxide ion", "its_anions": [{"atom": "O", "its_metals_(and_how_many_O_each_has)": "Ga at 1.84 Å (5 O), Ga at 1.90 Å (5 O), Ga at 1.95 Å (5 O)", "Bader_charge_e": -1.32}]}, "end_over_the_start_eV": {"r²SCAN": 0.91, "HSE06": 0.94, "DD-PBE0": 0.96, "HISS": 0.96, "HSE06, relaxed": 0.93}, "barrier_eV": {"r²SCAN": 1.95, "HSE06": 1.98, "DD-PBE0": 1.98, "HISS": 1.97, "HSE06, relaxed": 1.97}, "barrier's_range_across_methods": {"eV": 0.03, "percent_of_their_mean": 2}, "zero-point_change_eV": 0.0, "rates": {"100 °C": {"prefactor_THz": 5.1, "log10_of_the_rate_per_second": {"r²SCAN": -13.7, "HSE06": -14.0, "DD-PBE0": -14.1, "HISS": -13.8, "HSE06, relaxed": -13.9}, "range_in_decades": 0.4}, "250 °C": {"prefactor_THz": 5.6, "log10_of_the_rate_per_second": {"r²SCAN": -6.1, "HSE06": -6.3, "DD-PBE0": -6.4, "HISS": -6.2, "HSE06, relaxed": -6.3}, "range_in_decades": 0.3}, "400 °C": {"prefactor_THz": 5.8, "log10_of_the_rate_per_second": {"r²SCAN": -1.8, "HSE06": -2.0, "DD-PBE0": -2.1, "HISS": -2.0, "HSE06, relaxed": -2.0}, "range_in_decades": 0.2}}}], "barriers_of_the_other_hops_that_were_found,_in_r²SCAN_at_the_lower_cutoff_eV": [2.01, 2.58, 2.63], "notes": ["While its hops were searched, it settled 0.26 eV under the first search's lowest form, in r²SCAN, and they start from there."]}, {"charge": "0", "start": {"it_is": "a peroxide ion", "bonds": ["O–O at 1.467 Å"], "its_anions": [{"atom": "O", "its_metals_(and_how_many_O_each_has)": "Ga at 1.90 Å (5 O), Zn at 2.00 Å (4 O)", "Bader_charge_e": -0.71}, {"atom": "O", "its_metals_(and_how_many_O_each_has)": "Ga at 2.00 Å (5 O), Ga at 2.18 Å (5 O)", "Bader_charge_e": -0.71}]}, "other_charges'_lowest_forms,_with_electrons_at_the_conduction_edge": {"−1": {"away_Å": 5.5, "over_this_start,_with_that_move_but_no_barrier_eV": {"r²SCAN": -1.64, "HSE06": -1.78, "DD-PBE0": -2.37, "HISS": -2.52, "HSE06, relaxed": -1.81}}, "−2": {"away_Å": 5.5, "over_this_start,_with_that_move_but_no_barrier_eV": {"r²SCAN": -3.32, "HSE06": -3.86, "DD-PBE0": -4.93, "HISS": -5.08, "HSE06, relaxed": -3.92}}}, "search": "36 relaxations at neighbouring places, 16 NEBs and 16 saddles, some of which may be the same", "hops": [{"hop": "the O–O bond passes to another pair of O", "saddles_on_the_way": 2, "film's_change": {"furthest_move": "O by 2.40 Å", "move_over_0.5_Å": "5 O and 1 Zn", "bonds_broken": "1 In–O, 3 Ga–O and 2 Zn–O", "bonds_made": "3 In–O, 2 Ga–O and 2 Zn–O"}, "saddle": {"its_unstable_mode_moves_most": "O", "bonds": ["O–O at 1.937 Å", "O–O at 1.968 Å"], "its_anions": [{"atom": "O", "its_metals_(and_how_many_O_each_has)": "Ga at 1.87 Å (4 O), Ga at 1.96 Å (4 O), Zn at 2.01 Å (4 O)", "Bader_charge_e": -1.08}, {"atom": "O", "its_metals_(and_how_many_O_each_has)": "Ga at 1.80 Å (4 O), Zn at 2.15 Å (6 O), In at 2.25 Å (6 O)", "Bader_charge_e": -1.04}, {"atom": "O", "its_metals_(and_how_many_O_each_has)": "Zn at 2.16 Å (6 O), In at 2.17 Å (6 O)", "Bader_charge_e": -0.63}], "moving_O's_metals": "Zn at 2.16 Å (6 O), In at 2.17 Å (6 O)", "atoms_within_3.5_Å_of_the_moving_O_xyz": "O 0.00 0.00 0.00; O -0.84 -1.68 0.47; O 0.99 1.43 -0.92; Zn 0.42 1.80 1.12; In 2.11 -0.42 -0.28; O 1.14 -1.63 -1.75; Ga -0.43 1.72 -2.00; O -1.56 2.06 0.91; Ga -0.52 -2.33 -1.35; O -2.11 1.15 -1.75; O 1.92 -1.91 1.25; O 2.45 1.07 1.42; Ga 0.27 -2.49 1.74; Ga -3.01 -0.43 -1.55", "imaginary_wavenumber_cm⁻¹": 298}, "end": {"it_is": "a peroxide ion", "bonds": ["O–O at 1.559 Å"], "its_anions": [{"atom": "O", "its_metals_(and_how_many_O_each_has)": "Ga at 1.95 Å (5 O), In at 2.50 Å (6 O), In at 2.57 Å (6 O)", "Bader_charge_e": -0.71}, {"atom": "O", "its_metals_(and_how_many_O_each_has)": "Ga at 1.98 Å (5 O), Zn at 2.06 Å (5 O), In at 2.14 Å (5 O)", "Bader_charge_e": -0.76}]}, "end_over_the_start_eV": {"r²SCAN": 0.38, "HSE06": 0.36, "DD-PBE0": 0.31, "HISS": 0.22, "HSE06, relaxed": 0.33}, "barrier_eV": {"r²SCAN": 1.1, "HSE06": 1.34, "DD-PBE0": 1.36, "HISS": 1.4, "HSE06, relaxed": 1.33}, "barrier's_range_across_methods": {"eV": 0.3, "percent_of_their_mean": 23}, "zero-point_change_eV": 0.04, "rates": {"100 °C": {"prefactor_THz": 1.5, "log10_of_the_rate_per_second": {"r²SCAN": -2.6, "HSE06": -6.0, "DD-PBE0": -6.3, "HISS": -6.7, "HSE06, relaxed": -5.9}, "range_in_decades": 4.1}, "250 °C": {"prefactor_THz": 1.7, "log10_of_the_rate_per_second": {"r²SCAN": 1.7, "HSE06": -0.7, "DD-PBE0": -0.9, "HISS": -1.2, "HSE06, relaxed": -0.6}, "range_in_decades": 2.9}, "400 °C": {"prefactor_THz": 1.9, "log10_of_the_rate_per_second": {"r²SCAN": 4.1, "HSE06": 2.2, "DD-PBE0": 2.1, "HISS": 1.8, "HSE06, relaxed": 2.3}, "range_in_decades": 2.3}}}], "barriers_of_the_other_hops_that_were_found,_in_r²SCAN_at_the_lower_cutoff_eV": [1.23, 1.29, 1.34, 1.76, 1.76, 2.32], "notes": ["In r²SCAN, HSE06, DD-PBE0, HISS and relaxed HSE06, another charge's lowest form lies under the top of every hop that was found, so it may sooner change its charge in a film that has free electrons. Doing so in place may take more."]}], "note_on_the_runs": "A run of rough relaxations has up to four, with the time of all and the steps of the longest.", "run_times": ["rough r²SCAN relaxations of a search, in our DFT code, 22 runs (175 atoms): 275 to 2,635 s each on 4 vCPUs (AMD EPYC, AMD EPYC 9755, Intel Xeon).", "rough r²SCAN bands, with their saddles and descents, in our DFT code, 60 runs (175 atoms): 221 to 7,351 s each on 4 vCPUs (AMD EPYC, AMD EPYC 9755, Intel Xeon).", "r²SCAN saddle search and single point, in our DFT code, 3 runs (175 atoms): 191 to 313 s each on 8 vCPUs (AMD EPYC).", "single points in HSE06, DD-PBE0, HISS, with the search for lower states, in our DFT code, 6 runs (175 atoms): 39 to 50 s each on one H100.", "HSE06 saddle search and single point, in our DFT code, 3 runs (175 atoms): 28 to 34 s each on one H100.", "r²SCAN relaxation and single point, in our DFT code, 3 runs (175 atoms): 185 to 306 s each on 8 vCPUs (AMD EPYC, AMD EPYC 9755, Intel Xeon).", "HSE06 relaxation and single point, in our DFT code, 3 runs (175 atoms): 21 to 25 s each on one H100.", "the whole cell's rough r²SCAN force constants, by finite differences, in our DFT code, 5 runs (175 atoms): 176 to 199 s each on one H100."]}